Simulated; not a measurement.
{"material": "Fm-3m Pd(110) on C2/c NdB₃O₆(10-1)", "family": "metals on semiconductors and insulators", "design": {"substrate": "NdB3O6", "film": "Pd", "fit": 1}, "method": "One abrupt interface between two stoichiometric slabs in vacuum, at 0 K, with the film strained to the substrate. Indices are on the axes of each space group's standard setting. Each crystal was relaxed beforehand in r²SCAN+rVV10 in VASP. The learned potential PET-MAD ranked its faces and endings, and with D3 chose the arrangement, and but for magnetic metals and some other magnets set the film's thinning and inner displacements and each slab's far face, which DFT holds as they are. r²SCAN+rVV10 in our DFT code (PAW, 480 eV, dipole correction) relaxed up to 6 Å on each side of the interface, and the same atoms of each slab alone, for up to three pairs of endings. The values are those of the pair with the highest work of separation less the cost of its two cuts, which is the potential's less what the bare slabs gain in DFT. Band edges are those of the unstrained bulk crystals in HSE06, plus any spin–orbit shift from r²SCAN in VASP, lined up by the atoms' potentials in each slab's middle, and followed to the interface along any field there.", "check_against_measurements": {"summary": "The barriers were compared with published measurements on 249 pairs, whatever face was measured and with a pair's two barriers related by its measured gap, and were 0.45 eV off for electrons and 0.53 for holes (root mean square), with the largest misses on wide gaps. Their differences between two substrates under one metal beat predicting none, though for electrons only narrowly without the gaps of over 5 eV, but those between two metals on one substrate didn't: they were 0.44 eV off against 0.38, though 70% of those measured at 0.2 eV or more had the right sign. The works were compared with those of 62 pairs, mostly from liquid drops on ceramics or glass and then raised by 28% (the median by which the solid metals' calculated surface energies exceed their liquids' measured surface tensions), and were 0.76 J/m² too high on average, most of all on nitrides, SiC and diamond, and their differences were worse than predicting none (1.04 against 0.54 J/m²). The dipole is unchecked. Where two metals' barriers were calculated to differ by 0.65 eV or more, the measured difference was typically a third of that, so a ranking of metals is the calculation's, and may not hold in real contacts. The 25 electron barriers that were calculated at 0.6 eV or less, with 1.5 eV or more for holes, were 0.5 eV too low on average. About a fifth of the library was added after this comparison: most of its magnets, ordered alloys and semimetals, every crystal of over 24 atoms, and those with Pr, Nd or a noble gas. Eleven electron barriers with those metals, seven of them Cr's, were then 0.77 eV off, or 0.43 without Cr on BN, which was 2.2 eV too low. Three more were stopped unfinished.", "properties": {"electron barrier": {"bar": "missed, with an error in a change of substrate of 0.63 eV, against a bar of 0.40 and 1.31 for predicting no change", "least_change_taken_as_resolved": "0.65 eV"}, "hole barrier": {"bar": "missed, with an error in a change of substrate of 0.80 eV, against a bar of 0.40 and 1.71 for predicting no change", "least_change_taken_as_resolved": "0.8 eV"}}, "failed": {"a barrier's change between two metals on one substrate": "an error of 0.44 eV, against a bar of 0.40 and 0.38 for predicting no change", "work of separation": "an error in a change of 1.04 J/m², against a bar of 0.45 and 0.54 for predicting no change"}}, "known_limit": "Against measurements of liquid metals on crystals with a gap, this method's works of separation did worse than predicting no change. They are those of ideal, clean faces, and can be many times the measured ones, above all on diamond, SiC and nitrides.", "warnings": ["The 4f electrons of Nd are held in the core, as for a trivalent atom, by pslibrary's PAW files with an added f projector that was set by agreement with VASP.", "In real NdB₃O₆, 4f levels can lie inside this gap, which may then be narrower by half an eV or more, and neither code has them.", "Nothing tests how far the two crystals would react in time, or whether this interface could be grown. Other faces, endings or oxygen contents can give very different values."], "caution": "Some of these results are doubtful; see the notes after them.", "substrate": {"formula": "NdB3O6", "space_group": "C2/c", "lattice_lengths_A": [9.736, 8.083, 6.314], "face": "(10-1)", "cells_in_the_ending": 1, "outer_planes_before_relaxing": "B₂O₄, O₂ at 0.6 Å, Nd₂B₂ at 0.9 Å, O₂ at 1.2 Å", "on_the_relaxed_bare_face": "each element's outermost atom lies at a depth of 0.0 Å for O, 0.1 Å for B and 0.9 Å for Nd", "hse06_gap_eV": 7.45, "r2scan_rvv10_gap_without_spin_orbit_coupling_eV": 6.28, "spin_orbit_coupling_included": true, "bare_ionisation_energy_eV": 7.73, "bare_electron_affinity_eV": 0.28}, "film": {"formula": "Pd", "space_group": "Fm-3m", "lattice_lengths_A": [3.897, 3.897, 3.897], "face": "(110)", "cells_in_the_ending": 1, "outer_planes_before_relaxing": "Pd, Pd at 1.4 Å, Pd at 2.8 Å", "note": "The lattice lengths are the unstrained crystal's, and the bare levels the strained film's.", "bare_work_function_eV": 4.91}, "fit": "6 cells of Pd(110) on 1 of NdB₃O₆(10-1), with [001] along [101], in 63.7 Å² and 174 atoms; the film is strained by +1.1% and −2.2% in the plane and +0.5% along its normal", "values": {"electron_barrier_eV": 3.91, "hole_barrier_eV": 3.54, "work_of_separation_J_per_m2": 0.94, "shortest_distance_across_A": 2.21, "interface_dipole_eV": 0.71}, "standard_errors": {}, "definitions": {"electron_barrier_eV": "The substrate's conduction edge less the Fermi level.", "hole_barrier_eV": "The Fermi level less the substrate's valence edge.", "work_of_separation_J_per_m2": "The energy to part the interface into two relaxed slabs, with the film still strained.", "shortest_distance_across_A": "The shortest distance between an atom of the substrate and one of the film.", "interface_dipole_eV": "How far joining raises the film's levels against the substrate's, from where a common vacuum level puts them."}, "search": ["the learned potential PET-MAD, with D3's dispersion, relaxed 32 placings, and has a work of separation of 0.94 J/m² for this one", "NdB₃O₆ ends, before relaxing and in one cell of its face, in B₂O₄, O₂ at 0.6 Å, Nd₂B₂ at 0.9 Å, O₂ at 1.2 Å", "the potential has no spin, and was given La in place of Nd"], "other_endings": [], "bonding": "shortest distance across 2.21 Å (Pd–O, the film's atom first); contacts within 1.17 times their covalent radii and 0.7 Å of both atoms' shortest: Pd–O 6.3 per nm² at 2.21–2.31 Å, Pd–Nd 3.1 per nm² at 3.11 Å", "structure": {"cell_A": [[7.883, 0.0, 0.0], [0.0, 8.082, 0.0], [0.0, 0.0, 44.8]], "symbols": "O O O O B B O O Nd Nd B B O O B B O O O O O O O O B B O O Nd Nd B B O O B B O O O O O O O O B B O O Nd Nd B B O O B B O O O O O O O O B B O O Nd Nd B B O O B B O O O O O O O O B B O O Nd Nd B B O O B B O O O O O O O O B B O O Nd Nd B B O O B B O O O O Pd Pd Pd Pd Pd Pd Pd Pd Pd Pd Pd Pd Pd Pd Pd Pd Pd Pd Pd Pd Pd Pd Pd Pd Pd Pd Pd Pd Pd Pd Pd Pd Pd Pd Pd Pd Pd Pd Pd Pd Pd Pd Pd Pd Pd Pd Pd Pd Pd Pd Pd Pd Pd Pd", "substrate_atoms": 120, "positions_from_the_learned_potential_A": [[3.42, 3.25, 7.06], [7.36, 0.78, 7.06], [5.7, 2.52, 7.03], [1.75, 1.52, 7.03], [4.79, 3.52, 7.13], [0.85, 0.52, 7.14], [1.14, 7.27, 7.3], [5.07, 4.85, 7.29], [2.7, 5.58, 7.94], [6.64, 6.54, 7.93], [2.64, 2.27, 7.84], [6.58, 1.77, 7.84], [0.3, 4.73, 8.08], [4.25, 7.38, 8.08], [4.46, 0.55, 8.52], [0.52, 3.49, 8.52], [3.51, 1.51, 8.75], [7.45, 2.53, 8.75], [5.8, 0.88, 8.82], [1.86, 3.16, 8.82], [7.64, 7.17, 10.23], [3.7, 4.95, 10.23], [2.05, 6.54, 10.26], [5.99, 5.58, 10.26], [1.1, 7.53, 10.46], [5.04, 4.6, 10.47], [5.28, 3.35, 10.83], [1.33, 0.69, 10.82], [6.85, 1.59, 11.07], [2.9, 2.45, 11.07], [6.86, 6.3, 11.16], [2.92, 5.82, 11.16], [4.49, 0.69, 11.43], [0.55, 3.35, 11.43], [0.79, 4.59, 11.83], [4.73, 7.54, 11.83], [7.72, 5.56, 12.05], [3.78, 6.56, 12.05], [2.14, 4.93, 12.08], [6.08, 7.19, 12.08], [3.91, 3.15, 13.4], [7.85, 0.89, 13.4], [6.21, 2.52, 13.42], [2.27, 1.52, 13.42], [5.26, 3.51, 13.62], [1.32, 0.54, 13.62], [1.55, 7.36, 13.99], [5.49, 4.76, 13.99], [3.14, 5.63, 14.31], [7.08, 6.49, 14.31], [3.14, 2.26, 14.31], [7.08, 1.78, 14.31], [0.79, 4.76, 14.64], [4.73, 7.36, 14.64], [4.96, 0.54, 15.01], [1.02, 3.51, 15.01], [4.01, 1.52, 15.2], [0.07, 2.52, 15.2], [6.31, 0.89, 15.23], [2.37, 3.15, 15.23], [0.2, 7.19, 16.55], [4.14, 4.93, 16.55], [2.5, 6.56, 16.57], [6.44, 5.56, 16.57], [1.55, 7.55, 16.77], [5.49, 4.58, 16.77], [5.72, 3.32, 17.14], [1.78, 0.72, 17.14], [7.31, 1.59, 17.46], [3.37, 2.45, 17.46], [7.31, 6.3, 17.46], [3.37, 5.82, 17.46], [4.96, 0.72, 17.79], [1.02, 3.32, 17.79], [1.25, 4.58, 18.16], [5.19, 7.55, 18.16], [0.3, 5.56, 18.35], [4.24, 6.56, 18.35], [2.6, 4.93, 18.37], [6.54, 7.19, 18.37], [4.35, 3.15, 19.91], [0.41, 0.89, 19.91], [6.64, 2.49, 19.89], [2.7, 1.55, 19.89], [5.71, 3.49, 20.06], [1.77, 0.55, 20.07], [2.04, 7.36, 20.33], [5.97, 4.76, 20.32], [3.62, 5.64, 20.69], [7.56, 6.49, 20.69], [3.57, 2.26, 20.8], [7.51, 1.78, 20.8], [1.25, 4.7, 20.95], [5.2, 7.42, 20.95], [5.39, 0.55, 21.42], [1.45, 3.48, 21.42], [4.41, 1.49, 21.69], [0.47, 2.55, 21.7], [6.72, 0.92, 21.74], [2.78, 3.12, 21.74], [0.75, 7.16, 22.94], [4.69, 4.96, 22.94], [3.08, 6.66, 23.04], [7.02, 5.46, 23.04], [2.05, 7.55, 23.31], [5.99, 4.57, 23.31], [6.14, 3.35, 23.84], [2.2, 0.68, 23.84], [7.72, 1.57, 24.06], [3.78, 2.46, 24.06], [7.83, 6.32, 23.87], [3.89, 5.79, 23.87], [5.3, 0.72, 24.64], [1.37, 3.31, 24.64], [1.73, 4.61, 24.7], [5.67, 7.5, 24.7], [0.85, 5.67, 24.79], [4.8, 6.44, 24.8], [3.08, 4.85, 24.64], [7.03, 7.28, 24.64], [0.7, 0.65, 37.77], [2.67, 2.0, 36.49], [0.69, 0.66, 35.07], [2.66, 2.0, 33.7], [0.69, 0.66, 32.35], [2.66, 2.0, 30.97], [0.7, 0.66, 29.61], [2.67, 2.0, 28.18], [0.7, 0.62, 26.88], [4.64, 0.65, 37.77], [6.61, 2.0, 36.49], [4.64, 0.66, 35.07], [6.61, 2.0, 33.7], [4.64, 0.66, 32.35], [6.6, 2.0, 30.97], [4.63, 0.66, 29.57], [6.61, 2.01, 28.18], [4.64, 0.72, 26.87], [0.7, 3.35, 37.77], [2.67, 4.7, 36.49], [0.69, 3.35, 35.07], [2.66, 4.7, 33.7], [0.69, 3.35, 32.35], [2.66, 4.69, 30.98], [0.69, 3.34, 29.57], [2.67, 4.68, 28.23], [0.7, 3.29, 26.87], [4.64, 3.35, 37.77], [6.61, 4.7, 36.49], [4.64, 3.35, 35.07], [6.61, 4.7, 33.7], [4.64, 3.35, 32.35], [6.61, 4.7, 30.98], [4.64, 3.34, 29.61], [6.61, 4.69, 28.23], [4.64, 3.39, 26.88], [0.7, 6.04, 37.77], [2.67, 7.39, 36.49], [0.69, 6.05, 35.07], [2.66, 7.39, 33.7], [0.69, 6.04, 32.35], [2.67, 7.39, 30.98], [0.7, 6.05, 29.61], [2.67, 7.4, 28.23], [0.7, 6.02, 26.98], [4.64, 6.04, 37.77], [6.61, 7.39, 36.49], [4.64, 6.05, 35.07], [6.61, 7.39, 33.7], [4.64, 6.04, 32.35], [6.6, 7.39, 30.98], [4.64, 6.04, 29.61], [6.62, 7.41, 28.24], [4.64, 6.07, 26.98]], "relaxed_positions_A": [[3.42, 3.25, 7.06], [7.36, 0.78, 7.06], [5.7, 2.52, 7.03], [1.75, 1.52, 7.03], [4.79, 3.52, 7.13], [0.85, 0.52, 7.14], [1.14, 7.27, 7.3], [5.07, 4.85, 7.29], [2.7, 5.58, 7.94], [6.64, 6.54, 7.93], [2.64, 2.27, 7.84], [6.58, 1.77, 7.84], [0.3, 4.73, 8.08], [4.25, 7.38, 8.08], [4.46, 0.55, 8.52], [0.52, 3.49, 8.52], [3.51, 1.51, 8.75], [7.45, 2.53, 8.75], [5.8, 0.88, 8.82], [1.86, 3.16, 8.82], [7.64, 7.17, 10.23], [3.7, 4.95, 10.23], [2.05, 6.54, 10.26], [5.99, 5.58, 10.26], [1.1, 7.53, 10.46], [5.04, 4.6, 10.47], [5.28, 3.35, 10.83], [1.33, 0.69, 10.82], [6.85, 1.59, 11.07], [2.9, 2.45, 11.07], [6.86, 6.3, 11.16], [2.92, 5.82, 11.16], [4.49, 0.69, 11.43], [0.55, 3.35, 11.43], [0.79, 4.59, 11.83], [4.73, 7.54, 11.83], [7.72, 5.56, 12.05], [3.78, 6.56, 12.05], [2.14, 4.93, 12.08], [6.08, 7.19, 12.08], [3.91, 3.15, 13.4], [7.85, 0.89, 13.4], [6.21, 2.52, 13.42], [2.27, 1.52, 13.42], [5.26, 3.51, 13.62], [1.32, 0.54, 13.62], [1.55, 7.36, 13.99], [5.49, 4.76, 13.99], [3.14, 5.63, 14.31], [7.08, 6.49, 14.31], [3.14, 2.26, 14.31], [7.08, 1.78, 14.31], [0.79, 4.76, 14.64], [4.73, 7.36, 14.64], [4.96, 0.54, 15.01], [1.02, 3.51, 15.01], [4.01, 1.52, 15.2], [0.07, 2.52, 15.2], [6.31, 0.89, 15.23], [2.37, 3.15, 15.23], [0.2, 7.19, 16.55], [4.14, 4.93, 16.55], [2.5, 6.56, 16.57], [6.44, 5.56, 16.57], [1.55, 7.55, 16.77], [5.49, 4.58, 16.77], [5.72, 3.32, 17.14], [1.78, 0.72, 17.14], [7.31, 1.59, 17.46], [3.37, 2.45, 17.46], [7.31, 6.3, 17.46], [3.37, 5.82, 17.46], [4.96, 0.72, 17.79], [1.02, 3.32, 17.79], [1.25, 4.58, 18.16], [5.19, 7.55, 18.16], [0.3, 5.56, 18.35], [4.24, 6.56, 18.35], [2.6, 4.93, 18.37], [6.54, 7.19, 18.37], [4.32, 3.15, 19.82], [0.38, 0.89, 19.81], [6.62, 2.49, 19.79], [2.68, 1.55, 19.79], [5.68, 3.5, 19.96], [1.74, 0.54, 19.96], [2.0, 7.35, 20.21], [5.94, 4.77, 20.21], [3.6, 5.65, 20.6], [7.54, 6.47, 20.6], [3.54, 2.25, 20.71], [7.49, 1.79, 20.71], [1.27, 4.72, 20.88], [5.21, 7.4, 20.88], [5.38, 0.54, 21.34], [1.44, 3.49, 21.34], [4.39, 1.48, 21.6], [0.45, 2.56, 21.6], [6.7, 0.93, 21.65], [2.76, 3.1, 21.65], [0.71, 7.12, 22.73], [4.65, 4.99, 22.73], [3.04, 6.68, 22.86], [6.98, 5.44, 22.86], [2.0, 7.55, 23.11], [5.94, 4.56, 23.11], [6.04, 3.33, 23.63], [2.1, 0.7, 23.63], [7.64, 1.6, 23.9], [3.7, 2.43, 23.9], [7.78, 6.32, 23.69], [3.84, 5.79, 23.69], [5.25, 0.74, 24.45], [1.31, 3.29, 24.45], [1.68, 4.6, 24.52], [5.62, 7.51, 24.52], [0.8, 5.67, 24.62], [4.75, 6.45, 24.62], [3.04, 4.81, 24.42], [6.98, 7.3, 24.42], [0.74, 0.66, 37.59], [2.71, 2.0, 36.31], [0.74, 0.66, 34.89], [2.71, 2.01, 33.52], [0.74, 0.66, 32.17], [2.71, 2.01, 30.78], [0.75, 0.67, 29.43], [2.72, 2.01, 27.98], [0.74, 0.65, 26.69], [4.68, 0.66, 37.59], [6.65, 2.0, 36.31], [4.68, 0.66, 34.89], [6.65, 2.01, 33.52], [4.68, 0.66, 32.17], [6.65, 2.01, 30.78], [4.68, 0.66, 29.38], [6.66, 2.01, 27.98], [4.69, 0.7, 26.69], [0.74, 3.35, 37.59], [2.71, 4.7, 36.31], [0.74, 3.35, 34.89], [2.71, 4.7, 33.52], [0.74, 3.35, 32.17], [2.71, 4.7, 30.8], [0.73, 3.35, 29.38], [2.73, 4.68, 28.04], [0.75, 3.32, 26.69], [4.68, 3.35, 37.59], [6.65, 4.7, 36.31], [4.68, 3.35, 34.89], [6.65, 4.7, 33.52], [4.68, 3.35, 32.17], [6.66, 4.7, 30.79], [4.69, 3.35, 29.42], [6.65, 4.69, 28.02], [4.68, 3.37, 26.69], [0.74, 6.04, 37.59], [2.71, 7.39, 36.31], [0.74, 6.05, 34.89], [2.71, 7.39, 33.52], [0.74, 6.05, 32.17], [2.72, 7.39, 30.79], [0.75, 6.05, 29.41], [2.71, 7.41, 28.02], [0.74, 6.04, 26.79], [4.68, 6.04, 37.59], [6.65, 7.39, 36.31], [4.68, 6.05, 34.89], [6.65, 7.39, 33.52], [4.68, 6.05, 32.17], [6.65, 7.4, 30.8], [4.69, 6.05, 29.41], [6.67, 7.42, 28.04], [4.68, 6.07, 26.79]], "largest_force_eV_per_A": 0.025}, "notes_on_the_results": {"warnings": ["The slab of NdB₃O₆ carries a field, by which its levels are put 0.13 eV higher at the interface than in its middle. The values are less sure for that."]}, "run_times": ["structure search with the learned potential PET-MAD and D3 (174 atoms): 863 s on 16 vCPUs (AMD EPYC).", "r²SCAN+rVV10 potentials and edges of a bulk crystal in our DFT code (20 atoms): 10 s on 16 vCPUs (AMD EPYC).", "HSE06 band edges of a bulk crystal in our DFT code (20 atoms): 57 s on 16 vCPUs (AMD EPYC).", "r²SCAN+rVV10 relaxation of a slab in our DFT code, 3 runs (54 to 174 atoms): 39 to 557 s each on 16 vCPUs (AMD EPYC).", "r²SCAN+rVV10 single point of a slab in our DFT code, 3 runs (54 to 174 atoms): 26 to 382 s each on 16 vCPUs (AMD EPYC, Intel Xeon)."]}